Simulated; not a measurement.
{"material": "F-43m BeSe(110) on Fm-3m HfO₂(110)", "family": "junctions of semiconductors and insulators", "design": {"substrate": "HfO2 Fm-3m", "film": "BeSe", "fit": 1}, "method": "One abrupt interface between two stoichiometric slabs in vacuum, at 0 K, with the film strained to the substrate. Indices are on the axes of each space group's standard setting. Each crystal was relaxed beforehand in r²SCAN+rVV10 in VASP. The learned potential PET-MAD ranked its faces and endings, and with D3 chose the arrangement, and but for magnetic metals and some other magnets set the film's thinning and inner displacements and each slab's far face, which DFT holds as they are. r²SCAN+rVV10 in our DFT code (PAW, 480 eV, dipole correction) relaxed up to 6 Å on each side of the interface, and the same atoms of each slab alone, for up to three pairs of endings. The values are those of the pair with the highest work of separation less the cost of its two cuts, which is the potential's less what the bare slabs gain in DFT. Band edges are those of the unstrained bulk crystals in HSE06, plus any spin–orbit shift from r²SCAN in VASP, lined up by the atoms' potentials in each slab's middle, and followed to the interface along any field there.", "check_against_measurements": {"summary": "The valence offsets were compared with published measurements on 103 pairs, whatever face was measured, and the conduction offsets on 40, many of them derived from measured gaps. They were 0.91 and 0.93 eV off (root mean square). Half of the valence offsets were within 0.38 eV, but 19 missed by over 1 eV, and the worst by 3.9 eV. Sorted afterwards, those with a face that is said to be made neutral by a partly filled plane, or with a warning of a field, did no better than predicting no change, and those with a gap of over 6 eV were about 1.2 eV off. The work and the dipole are unchecked. About a fifth of the library was added after this comparison: most of its magnets, ordered alloys and semimetals, every crystal of over 24 atoms, and those with Pr, Nd or a noble gas.", "properties": {"valence offset": {"bar": "missed, with a mean error in a change of 0.92 eV, against a bar of 0.35 and 1.76 for predicting no change", "least_change_taken_as_resolved": "0.95 eV"}, "conduction offset": {"bar": "missed, with a mean error in a change of 0.70 eV, against a bar of 0.35 and 1.42 for predicting no change", "least_change_taken_as_resolved": "0.95 eV"}}}, "known_limit": "Our DFT code often warns that a k-mesh, which is shifted off Γ, lacks the crystal's symmetry. For 107 bulk crystals with that warning, the HSE06 gaps were within 0.1 eV of VASP's. Its effect on the slabs is untested.", "warnings": ["Nothing tests how far the two crystals would react in time, or whether this interface could be grown. Other faces, endings or oxygen contents can give very different values."], "substrate": {"formula": "HfO2", "space_group": "Fm-3m", "lattice_lengths_A": [5.038, 5.038, 5.038], "face": "(110)", "cells_in_the_ending": 1, "outer_planes_before_relaxing": "HfO₂, HfO₂ at 1.8 Å", "on_the_relaxed_bare_face": "each element's outermost atom lies at a depth of 0.0 Å for O and 0.3 Å for Hf", "hse06_gap_eV": 5.43, "r2scan_rvv10_gap_without_spin_orbit_coupling_eV": 4.29, "spin_orbit_coupling_included": true, "bare_ionisation_energy_eV": 6.61, "bare_electron_affinity_eV": 1.17}, "film": {"formula": "BeSe", "space_group": "F-43m", "lattice_lengths_A": [5.156, 5.156, 5.156], "face": "(110)", "cells_in_the_ending": 1, "outer_planes_before_relaxing": "BeSe, BeSe at 1.8 Å", "on_the_relaxed_bare_face": "each element's outermost atom lies at a depth of 0.0 Å for Se and 0.6 Å for Be", "note": "The lattice lengths are the unstrained crystal's, and the bare levels the strained film's.", "hse06_gap_eV": 3.34, "r2scan_rvv10_gap_without_spin_orbit_coupling_eV": 3.06, "spin_orbit_coupling_included": true, "bare_ionisation_energy_eV": 6.29, "bare_electron_affinity_eV": 2.95}, "fit": "1 cell of BeSe(110) on 1 of HfO₂(110), with [1-10] along [1-10], in 17.9 Å² and 53 atoms; the film is strained by −2.3% and −2.3% in the plane and +1.3% along its normal", "values": {"valence_offset_eV": 3.3, "conduction_offset_eV": 1.2, "work_of_separation_J_per_m2": 1.75, "shortest_distance_across_A": 1.59, "interface_dipole_eV": 2.98, "alignment": "staggered (type II), with the lower conduction edge in HfO₂ and the higher valence edge in BeSe"}, "standard_errors": {}, "definitions": {"valence_offset_eV": "The film's valence edge less the substrate's.", "conduction_offset_eV": "The film's conduction edge less the substrate's.", "work_of_separation_J_per_m2": "The energy to part the interface into two relaxed slabs, with the film still strained.", "shortest_distance_across_A": "The shortest distance between an atom of the substrate and one of the film.", "interface_dipole_eV": "How far joining raises the film's levels against the substrate's, from where a common vacuum level puts them."}, "search": ["the learned potential PET-MAD, with D3's dispersion, relaxed 32 placings, and has a work of separation of 1.94 J/m² for this one", "HfO₂ ends, before relaxing and in one cell of its face, in HfO₂, HfO₂ at 1.8 Å", "BeSe ends, before relaxing and in one cell of its face, in BeSe, BeSe at 1.8 Å"], "other_endings": [], "bonding": "shortest distance across 1.59 Å (Be–O, the film's atom first); contacts within 1.17 times their covalent radii and 0.7 Å of both atoms' shortest: Be–O 5.6 per nm² at 1.59 Å, Se–Hf 5.6 per nm² at 2.72 Å", "structure": {"cell_A": [[3.562, 0.0, 0.0], [0.0, 5.038, 0.0], [0.0, 0.0, 50.4]], "symbols": "Hf O O Hf O O Hf O O Hf O O Hf O O Hf O O Hf O O Hf O O Hf O O Hf O O Hf O O Be Se Be Se Be Se Be Se Be Se Be Se Be Se Be Se Be Se Be Se", "substrate_atoms": 33, "positions_from_the_learned_potential_A": [[0.0, 5.03, 7.03], [1.78, 1.21, 6.78], [1.78, 3.82, 6.78], [1.78, 2.52, 8.43], [0.0, 3.76, 8.6], [0.0, 1.26, 8.6], [3.56, 0.0, 10.45], [1.78, 1.26, 10.38], [1.78, 3.78, 10.38], [1.78, 2.52, 12.17], [0.0, 3.78, 12.17], [3.56, 1.26, 12.17], [0.0, 0.0, 13.95], [1.78, 1.26, 13.95], [1.78, 3.78, 13.95], [1.78, 2.52, 15.73], [0.0, 3.78, 15.73], [0.0, 1.26, 15.73], [0.0, 0.0, 17.51], [1.78, 1.26, 17.51], [1.78, 3.78, 17.51], [1.78, 2.52, 19.29], [0.0, 3.78, 19.29], [0.0, 1.26, 19.29], [3.56, 4.99, 21.01], [1.78, 1.11, 21.22], [1.78, 3.63, 21.08], [1.78, 2.66, 22.94], [0.0, 4.04, 22.82], [3.56, 1.56, 23.33], [3.56, 5.02, 24.75], [1.79, 1.07, 25.49], [1.78, 3.86, 24.52], [0.0, 4.91, 43.06], [1.78, 0.88, 43.62], [1.78, 2.01, 41.7], [0.0, 3.3, 41.62], [0.0, 4.54, 39.78], [1.78, 0.79, 39.81], [1.78, 2.01, 37.96], [0.0, 3.3, 37.96], [0.0, 4.53, 36.11], [1.78, 0.78, 36.11], [1.78, 2.01, 34.27], [0.0, 3.3, 34.27], [0.0, 4.53, 32.42], [1.78, 0.78, 32.42], [1.78, 2.02, 30.55], [0.0, 3.3, 30.61], [0.0, 4.56, 28.78], [1.78, 0.8, 28.72], [1.78, 2.01, 26.72], [0.0, 3.34, 26.97]], "relaxed_positions_A": [[0.0, 5.03, 7.03], [1.78, 1.21, 6.78], [1.78, 3.82, 6.78], [1.78, 2.52, 8.43], [0.0, 3.76, 8.6], [0.0, 1.26, 8.6], [3.56, 0.0, 10.45], [1.78, 1.26, 10.38], [1.78, 3.78, 10.38], [1.78, 2.52, 12.17], [0.0, 3.78, 12.17], [3.56, 1.26, 12.17], [0.0, 0.0, 13.95], [1.78, 1.26, 13.95], [1.78, 3.78, 13.95], [1.78, 2.52, 15.73], [0.0, 3.78, 15.73], [0.0, 1.26, 15.73], [0.0, 0.0, 17.51], [1.78, 1.26, 17.51], [1.78, 3.78, 17.51], [1.78, 2.52, 19.29], [0.0, 3.78, 19.29], [0.0, 1.26, 19.29], [3.56, 5.0, 21.07], [1.78, 1.11, 21.11], [1.78, 3.62, 21.08], [1.78, 2.56, 22.93], [0.0, 3.81, 22.8], [3.56, 1.32, 23.0], [3.56, 4.98, 24.6], [1.78, 1.28, 25.12], [1.78, 3.95, 24.4], [-0.0, 5.0, 42.87], [1.78, 0.97, 43.43], [1.78, 2.1, 41.51], [0.0, 3.39, 41.43], [0.0, 4.63, 39.59], [1.78, 0.88, 39.62], [1.78, 2.1, 37.77], [0.0, 3.39, 37.77], [-0.0, 4.62, 35.92], [1.78, 0.87, 35.92], [1.78, 2.1, 34.08], [0.0, 3.39, 34.08], [-0.0, 4.62, 32.23], [1.78, 0.87, 32.23], [1.78, 2.1, 30.37], [0.0, 3.38, 30.41], [0.0, 4.64, 28.62], [1.78, 0.88, 28.5], [1.78, 2.09, 26.49], [0.0, 3.39, 26.8]], "largest_force_eV_per_A": 0.033}, "run_times": ["structure search with the learned potential PET-MAD and D3 (53 atoms): 261 s on 16 vCPUs (AMD EPYC).", "r²SCAN+rVV10 potentials and edges of a bulk crystal in our DFT code, 2 runs (2 to 3 atoms): 5 to 7 s each on 16 vCPUs (Intel Xeon).", "HSE06 band edges of a bulk crystal in our DFT code, 2 runs (2 to 3 atoms): 8 to 9 s each on 16 vCPUs (AMD EPYC, Intel Xeon).", "r²SCAN+rVV10 relaxation of a slab in our DFT code, 3 runs (20 to 53 atoms): 26 to 331 s each on 16 vCPUs (AMD EPYC, Intel Xeon).", "r²SCAN+rVV10 single point of a slab in our DFT code, 3 runs (20 to 53 atoms): 6 to 32 s each on 16 vCPUs (AMD EPYC)."]}